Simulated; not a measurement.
{"series": "Paramagnetic pairs with a vacancy of Zn in wurtzite ZnO, at the charge +2", "what_changes": "its partner (a small v is a vacancy)", "about": "These values are gathered from the members' own records, and the series may have further members that aren't given here. A pair of members is compared in the methods that have both. The methods disagree on it if two put it in opposite orders, each by more than any stated margin, and it's otherwise too close to tell if one is within that margin. Signs are counted likewise. A percentage is null where the mean size is within the margin. Agreement between methods doesn't show that they're right.", "quantities": [{"quantity": "the principal hyperfine coupling of ¹⁷O, for the shell and along the axis where it's largest in HSE06, in MHz", "methods_and_checks": ["These are calculated by DFT in VASP, in HSE06, a dielectric-dependent PBE0, r²SCAN and PBEsol, all at HSE06's static structure, with no spin–orbit coupling. Even in the hybrids, a small isotropic part can be off by tens of per cent or more for that reason, as each record's tests on radicals show. Each cell has one k-point. For the same spin density a coupling goes as 1/S. Against measured couplings, HSE06's median error in size was 7% for nuclei other than transition-metal guests' own, which passed our check, and 39% for those, which missed it: d³ and d⁵ ions were too small, and the d⁷ and d⁸ ions of Co, Ni and Cu too large."], "members": [{"member": "Si_Zn, S = 1", "HSE06": -153.0, "DD-PBE0": -150.0, "r²SCAN": -122.0, "PBEsol": -67.0}, {"member": "Sn_Zn, S = 1", "HSE06": -154.0, "DD-PBE0": -152.0, "r²SCAN": -125.0}, {"member": "v_O, S = 1", "HSE06": -151.0, "DD-PBE0": -147.0, "r²SCAN": -117.0, "PBEsol": -63.8}]}, {"quantity": "the principal hyperfine coupling of ⁶⁷Zn, for the shell and along the axis where it's largest in HSE06, in MHz", "methods_and_checks": ["These are calculated by DFT in VASP, in HSE06, a dielectric-dependent PBE0, r²SCAN and PBEsol, all at HSE06's static structure, with no spin–orbit coupling. Even in the hybrids, a small isotropic part can be off by tens of per cent or more for that reason, as each record's tests on radicals show. Each cell has one k-point. For the same spin density a coupling goes as 1/S. Against measured couplings, HSE06's median error in size was 7% for nuclei other than transition-metal guests' own, which passed our check, and 39% for those, which missed it: d³ and d⁵ ions were too small, and the d⁷ and d⁸ ions of Co, Ni and Cu too large."], "members": [{"member": "Si_Zn, S = 1", "HSE06": -12.2, "DD-PBE0": -12.4, "r²SCAN": -13.4, "PBEsol": -10.5}, {"member": "Sn_Zn, S = 1", "HSE06": -11.9, "DD-PBE0": -12.0, "r²SCAN": -13.9, "PBEsol": -10.8}, {"member": "v_O, S = 1", "HSE06": -11.7, "DD-PBE0": -11.8, "r²SCAN": -12.3, "PBEsol": -9.63}], "agreement": {"margin": 1.0, "all methods": {"on_each_member's_sign": {"agree": 3, "disagree": 0}, "on_each_pair's_order": {"agree": 0, "disagree": 0, "too_close_to_tell": 3}}, "DD-PBE0 against HSE06": {"on_each_member's_sign": {"agree": 3, "disagree": 0}, "on_each_pair's_order": {"agree": 0, "disagree": 0, "too_close_to_tell": 3}, "mean_difference": -0.133, "mean_absolute_difference_as_percent_of_the_mean_size": 1.1, "mean_absolute_difference_in_changes_between_members_as_percent_of_their_mean_size": null}, "r²SCAN against HSE06": {"on_each_member's_sign": {"agree": 3, "disagree": 0}, "on_each_pair's_order": {"agree": 0, "disagree": 0, "too_close_to_tell": 3}, "mean_difference": -1.27, "mean_absolute_difference_as_percent_of_the_mean_size": 10.6, "mean_absolute_difference_in_changes_between_members_as_percent_of_their_mean_size": null}, "PBEsol against HSE06": {"on_each_member's_sign": {"agree": 3, "disagree": 0}, "on_each_pair's_order": {"agree": 0, "disagree": 0, "too_close_to_tell": 3}, "mean_difference": 1.62, "mean_absolute_difference_as_percent_of_the_mean_size": 13.6, "mean_absolute_difference_in_changes_between_members_as_percent_of_their_mean_size": null}}}]}